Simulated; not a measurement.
{"formula": "BaMn4Sb12", "space_group": "Im-3", "property": "Bader charges", "method": {"name": "r²SCAN+rVV10, with Bader's analysis of the density", "program": "our DFT code", "known_error": "In our tests on over 100 crystals, our DFT code's and VASP's mean charges of an element differed by 0.01 e in the median, and by about 0.3 e at most, in perchlorates, where our DFT code's match a calculation with all the electrons."}, "notes": ["A Bader charge is not an oxidation state: in a salt it's usually smaller, and in an alloy it also counts how the atoms share the space.", "Our own script averages the atoms' charges, and gives any maximum of the density on a bond between two like atoms of a non-metal or metalloid to those atoms.", "Electrons between the atoms, as in an electride, count as an atom's unless the density has a maximum there.", "The values leave out spin–orbit coupling.", "The remaining notes are on the crystal's structure and ground state.", "r²SCAN+rVV10 can give a metal moments that are too large, or that the real one lacks, and can choose the wrong order."], "caution": "The crystal's structure or ground state is in some doubt; see the notes after the results.", "structure": {"cell": {"a": 9.592}, "sites": [["Ba", "2a", 0, 0, 0], ["Mn", "8c", 0.25, 0.25, 0.25], ["Sb", "24g", 0, 0.1521, 0.3443]], "relaxed_in": "r²SCAN+rVV10", "starting_structure": "a guess, made by putting other elements into another crystal's structure, and relaxing or resizing it with learned potentials"}, "values": {"mean_charges_e": {"Ba": 1.24, "Mn": 0.56, "Sb": -0.29}, "mean_basin_volumes_Å3": {"Ba": 26.4, "Mn": 14.0, "Sb": 29.9}}, "ground_state": {"method": "r²SCAN+rVV10", "program": "our DFT code", "energy_above_hull_meV_per_atom": 55, "magnetic_order": "antiferromagnetic"}, "notes_on_the_results": {"notes": ["The remaining notes are on the crystal's structure and ground state.", "In its magnetic order, a distortion strains the crystal by up to 0.6% and shifts atoms by up to 0.02 Å, which is averaged out in the structure that is given."]}, "run_times": {"this_property": ["Our DFT code, r²SCAN+rVV10 single point with Bader charges (34 atoms, 108 k-points, spin-polarised): 1.8 min on 16 vCPUs (AMD EPYC)."]}}